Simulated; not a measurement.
{"series": "Adsorption of Cl on α-Al₂O₃(1-102)", "what_changes": "how the surface is ended", "about": "These values are gathered from the members' own records, and the series may have further members that aren't given here. A pair of members is compared in the methods that have both. The methods disagree on it if two put it in opposite orders, each by more than any stated margin, and it's otherwise too close to tell if one is within that margin. Signs are counted likewise. A percentage is null where the mean size is within the margin. Agreement between methods doesn't show that they're right.", "quantities": [{"quantity": "adsorption energy, in eV", "methods_and_checks": ["Plane-wave PAW DFT, with one adsorbate in a periodic slab's cell. A learned potential proposed the poses, r²SCAN+rVV10 relaxed the best, and the other functionals took its lowest structure, which they relaxed again on metals and left as it was elsewhere, so another form may be lower in them. Each value is for the lowest structure found in which the adsorbate stays whole, counted from the clean slab and the free adsorbate, and is negative for binding. A member that reacted in every start, or in effect in its lowest structure, is missing. Reactions weren't searched for and no barrier was calculated, so a member with no remark on a lower product may be only metastable too. Members can also differ in their cell, as each one's coverage shows, and unlike surfaces in their slab's thickness and in how fully they're ended."], "members": [{"member": "bare α-Al₂O₃(1-102)", "note": "0.8 per nm²; Cl bonded to the surface's Al at 2.35 Å; its class is unchecked against measurements", "r²SCAN+rVV10": -1.53, "rev-vdW-DF2": -1.58, "RPBE-D3": -1.47, "HSE06-D3": -1.3, "ωB97M-V": -1.05}, {"member": "fluorinated α-Al₂O₃(1-102), with 8.2 terminal F and 8.2 bridging F per nm²", "note": "0.8 per nm²; Cl bonded to the surface's Al at 2.31 Å, with 2 Al–O and 1 Al–F bonds of the slab opened; counted from a metastable form of the clean slab; its class is unchecked against measurements", "r²SCAN+rVV10": -0.85, "rev-vdW-DF2": -0.83, "RPBE-D3": -0.67, "HSE06-D3": -0.65, "ωB97M-V": -0.57}, {"member": "hydroxylated α-Al₂O₃(1-102), with 4.1 terminal OH and 4.1 bridging OH per nm²", "note": "0.8 per nm²; Cl bonded to the surface's Al at 2.37 Å; counted from a metastable form of the clean slab; its class is unchecked against measurements", "r²SCAN+rVV10": -1.43, "rev-vdW-DF2": -1.42, "RPBE-D3": -1.31, "HSE06-D3": -1.19, "ωB97M-V": -0.96}], "agreement": {"margin": 0.05, "all methods": {"on_each_member's_sign": {"agree": 3, "disagree": 0}, "on_each_pair's_order": {"agree": 3, "disagree": 0}}, "rev-vdW-DF2 against r²SCAN+rVV10": {"on_each_member's_sign": {"agree": 3, "disagree": 0}, "on_each_pair's_order": {"agree": 3, "disagree": 0}, "mean_difference": -0.00667, "mean_absolute_difference_as_percent_of_the_mean_size": 2.1, "mean_absolute_difference_in_changes_between_members_as_percent_of_their_mean_size": 10.3}, "RPBE-D3 against r²SCAN+rVV10": {"on_each_member's_sign": {"agree": 3, "disagree": 0}, "on_each_pair's_order": {"agree": 3, "disagree": 0}, "mean_difference": 0.12, "mean_absolute_difference_as_percent_of_the_mean_size": 9.4, "mean_absolute_difference_in_changes_between_members_as_percent_of_their_mean_size": 17.6}, "HSE06-D3 against r²SCAN+rVV10": {"on_each_member's_sign": {"agree": 3, "disagree": 0}, "on_each_pair's_order": {"agree": 3, "disagree": 0}, "mean_difference": 0.223, "mean_absolute_difference_as_percent_of_the_mean_size": 17.6, "mean_absolute_difference_in_changes_between_members_as_percent_of_their_mean_size": 5.9}, "ωB97M-V against r²SCAN+rVV10": {"on_each_member's_sign": {"agree": 3, "disagree": 0}, "on_each_pair's_order": {"agree": 3, "disagree": 0}, "mean_difference": 0.41, "mean_absolute_difference_as_percent_of_the_mean_size": 32.3, "mean_absolute_difference_in_changes_between_members_as_percent_of_their_mean_size": 29.4}}}]}